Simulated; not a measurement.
{"formula": "Sn3As2Te6", "space_group": "R-3m", "property": "orbital make-up of the electronic states", "method": {"name": "r²SCAN+rVV10, with Löwdin's projections of the states", "program": "our DFT code", "known_error": "In our tests on 61 crystals, our DFT code and VASP agreed within 0.05 eV on a centre and 1 point on a share nine times in ten, but another choice of orbitals often changes a share by 10 to 60% of itself, and typically moves a centre by 0.1 eV, or by 0.3 for an early metal's d and 0.7 for a metal's p."}, "notes": ["Our DFT code projects the states on free atoms' orbitals, made orthogonal by Löwdin's method, and our own script averages over energy, so counts and shares are approximate.", "A shell's centre is the mean energy of the middle 80% of its filled states, over all its element's atoms, and its marks are the means around their 10% and 90% points. Its count includes its share of the bonds, so a formally empty shell has one too.", "Energies are from the valence-band top, and states are counted down to −17 eV. A shell may have gaps between its marks, so its centre is a mean and needn't be a level. Weight in a distant band can pull a mark far out, and the centre too.", "The shares of the highest filled and the lowest empty state are means over any states that are degenerate with them. Those within 0.3 eV can differ, since a flatter band nearby can outweigh that state.", "The rest of the states lies in shells that aren't named, such as most elements' outer s, or in no orbital, as between the atoms.", "These states are calculated without spin–orbit coupling, which would split Sn 5p and Te 5p, and could mix or swap the make-up of the band edges."], "caution": "The crystal's structure or ground state is in some doubt; see the notes after the results.", "values": {"filled_shells": {"Sn 5s": {"electrons_per_atom": 1.8, "centre_eV": -6.46, "lower_mark_eV": -9.8, "upper_mark_eV": -1.1}, "Sn 5p": {"electrons_per_atom": 2.0, "centre_eV": -4.17, "lower_mark_eV": null, "upper_mark_eV": -1.5}, "As 4s": {"electrons_per_atom": 1.9, "centre_eV": -11.14, "lower_mark_eV": -13.7, "upper_mark_eV": -4.1}, "As 4p": {"electrons_per_atom": 3.0, "centre_eV": -4.27, "lower_mark_eV": -9.0, "upper_mark_eV": -2.0}, "Te 5s": {"electrons_per_atom": 1.8, "centre_eV": -11.58, "lower_mark_eV": -13.1, "upper_mark_eV": -7.2}, "Te 5p": {"electrons_per_atom": 4.2, "centre_eV": -3.18, "lower_mark_eV": -6.6, "upper_mark_eV": -1.1}}, "shares_within_0.3_eV_of_the_valence_band_top_percent": {"Te 5p": 51, "Sn 5s": 17, "Sn 5p": 14, "As 4p": 11, "Te 5s": 4, "As 4s": 1, "the rest": 3}, "shares_within_0.3_eV_of_the_conduction_band_bottom_percent": {"As 4p": 42, "Te 5p": 31, "Sn 5p": 15, "Te 5s": 6, "Sn 5s": 2, "the rest": 3}, "shares_of_the_highest_filled_state_percent": {"Te 5p": 52, "Sn 5p": 13, "Sn 5s": 10, "As 4p": 10, "Te 5s": 9, "As 4s": 3, "the rest": 3}, "shares_of_the_lowest_empty_state_percent": {"As 4p": 50, "Te 5p": 24, "Sn 5p": 14, "Te 5s": 8, "the rest": 3}}, "structure": {"cell": {"a": 4.28, "c": 62.025}, "sites": [["Sn", "3a", 0, 0, 0], ["Sn", "6c", 0, 0, 0.2711], ["As", "6c", 0, 0, 0.4547], ["Te", "6c", 0, 0, 0.0923], ["Te", "6c", 0, 0, 0.1886], ["Te", "6c", 0, 0, 0.3642]], "relaxed_in": "r²SCAN+rVV10", "starting_structure": "a guess, made by putting other elements into another crystal's structure, and relaxing or resizing it with learned potentials"}, "ground_state": {"method": "r²SCAN+rVV10", "program": "our DFT code", "energy_above_hull_meV_per_atom": 34, "magnetic_order": "none"}, "notes_on_the_results": {"notes": ["Part of Sn 5p lies far down, among the s bands, which pull its lower mark down to −11.3 eV, so that isn't given as a value.", "The remaining notes are on the crystal's structure and ground state.", "In r²SCAN+rVV10, a gap as narrow as this crystal's is often half the real one, or less.", "Spin–orbit coupling takes the ground state's density of states at the Fermi level from 0.00 to 0.03 per eV per atom."]}, "run_times": {"this_property": ["Our DFT code, r²SCAN+rVV10 single point with density of states (11 atoms, 8×8×8 k-mesh, 15×15×15 k-mesh for the density of states): 45 s on 16 vCPUs (AMD EPYC)."]}}